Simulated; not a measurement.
{"material": "amorphous Mg₄₃Al₃₀Si₂₇ oxide", "family": "silicate, aluminate and oxynitride glasses", "design": {"Al": 30, "Mg": 43, "Sr": 0, "La": 0, "Y": 0, "Sc": 0, "Ta": 0, "Ti": 0, "nitrogen": 0}, "nominal_atomic_percent": {"Mg": 17.77, "Al": 12.4, "Si": 11.16, "O": 58.68}, "method": "One small cell of this glass, which a learned potential quenched from the melt. r²SCAN in the DFT code relaxed the atoms without spin, in a cell whose volume the potential had set, and HSE06 was run on the result. A gap lies between a cell's highest filled and lowest empty levels at Γ, so tail and defect states count. The formation energy is from the elements' crystals and O₂ and N₂ molecules, with no correction. The quench is many orders of magnitude faster than any real melt's, and the glass has no hydrogen or pores, so a deposited film may be denser or lighter. This composition may crystallise or unmix when it is really melted.", "check_against_measurements": "None of these values has been checked against measurements.", "atoms_in_the_cell": {"Al": 10, "Mg": 14, "O": 47, "Si": 9}, "shows_crystalline_order": false, "formation_energy_ev_per_atom": -2.98, "r2scan_gap_ev": 4.017, "hse06_gap_ev": 5.118, "relaxation": {"converged": true, "steps": 5, "energy_change_ev": -0.054, "largest_force_left_ev_per_angstrom": 0.043}, "structure_from_the_learned_potential": {"cubic_cell_side_angstrom": 9.931, "positions_angstrom": {"Al": [[0.56, 5.884, 2.119], [4.599, 9.423, 5.207], [5.39, 0.021, 2.617], [9.061, 2.557, 7.097], [6.177, 9.573, 7.982], [2.932, 5.967, 3.989], [7.271, 6.825, 6.723], [4.773, 4.708, 5.902], [1.956, 6.268, 9.561], [0.588, 1.153, 2.039]], "Mg": [[6.846, 7.347, 0.269], [9.108, 9.436, 7.004], [1.822, 1.139, 7.786], [9.544, 4.927, 4.796], [1.878, 3.57, 2.351], [5.999, 6.877, 3.508], [5.985, 2.102, 7.003], [1.736, 8.915, 5.024], [7.188, 2.633, 4.24], [3.304, 1.77, 0.577], [6.139, 2.067, 0.358], [0.708, 3.674, 9.69], [3.63, 6.922, 7.103], [4.913, 4.422, 1.71]], "O": [[6.735, 3.538, 1.505], [6.882, 0.977, 3.163], [3.265, 5.574, 5.649], [1.173, 7.343, 1.185], [7.658, 6.224, 8.71], [9.886, 8.3, 5.598], [4.652, 3.555, 7.264], [9.508, 6.637, 3.486], [5.2, 8.478, 9.032], [2.368, 7.609, 3.529], [8.031, 4.284, 3.642], [3.303, 5.422, 8.592], [6.58, 1.198, 8.649], [0.709, 2.163, 3.498], [7.659, 2.363, 6.104], [3.554, 8.427, 1.189], [1.452, 5.058, 3.509], [9.779, 1.111, 7.77], [4.438, 5.678, 3.159], [3.065, 0.346, 9.107], [9.028, 3.771, 8.413], [5.293, 3.335, 4.75], [1.402, 2.238, 0.967], [7.473, 8.499, 7.441], [9.228, 4.831, 1.37], [5.455, 0.262, 6.494], [6.895, 8.911, 1.589], [3.355, 8.522, 5.987], [5.227, 8.623, 3.771], [1.6, 9.74, 2.434], [5.681, 6.101, 6.477], [2.271, 2.974, 8.439], [1.542, 0.823, 5.748], [0.47, 5.89, 8.704], [4.463, 3.372, 9.889], [7.461, 7.325, 4.924], [2.662, 7.737, 8.793], [0.284, 3.24, 5.844], [1.826, 4.989, 0.914], [4.874, 0.871, 1.23], [4.283, 0.91, 4.055], [8.937, 0.819, 1.45], [3.739, 3.008, 2.543], [6.868, 6.063, 1.846], [2.755, 2.912, 4.939], [8.731, 5.679, 6.552], [8.811, 9.175, 3.478]], "Si": [[8.907, 7.831, 4.376], [1.27, 2.236, 5.02], [2.175, 8.303, 2.065], [3.646, 3.839, 8.54], [3.644, 8.824, 9.501], [4.043, 2.511, 4.048], [7.755, 4.677, 2.072], [8.97, 5.41, 8.169], [7.924, 9.913, 2.353]]}}, "structure_relaxed_by_dft": {"cubic_cell_side_angstrom": 9.931, "positions_angstrom": {"Al": [[0.561, 5.878, 2.109], [4.596, 9.435, 5.213], [5.405, 0.045, 2.646], [9.055, 2.548, 7.088], [6.164, 9.574, 7.989], [2.943, 5.971, 3.97], [7.267, 6.825, 6.712], [4.768, 4.706, 5.922], [1.952, 6.267, 9.552], [0.592, 1.161, 2.011]], "Mg": [[6.862, 7.347, 0.282], [9.098, 9.434, 6.996], [1.822, 1.159, 7.796], [9.558, 4.918, 4.795], [1.863, 3.565, 2.338], [6.009, 6.894, 3.477], [5.976, 2.092, 7.036], [1.739, 8.898, 5.027], [7.172, 2.643, 4.256], [3.317, 1.746, 0.615], [6.165, 2.062, 0.377], [0.705, 3.689, 9.662], [3.648, 6.922, 7.114], [4.889, 4.402, 1.709]], "O": [[6.73, 3.541, 1.535], [6.919, 0.974, 3.165], [3.278, 5.595, 5.638], [1.153, 7.344, 1.184], [7.667, 6.227, 8.722], [9.882, 8.285, 5.603], [4.66, 3.559, 7.289], [9.51, 6.625, 3.483], [5.183, 8.466, 9.026], [2.362, 7.62, 3.521], [8.016, 4.297, 3.666], [3.33, 5.436, 8.602], [6.57, 1.186, 8.669], [0.731, 2.16, 3.484], [7.636, 2.378, 6.119], [3.538, 8.396, 1.17], [1.457, 5.059, 3.503], [9.776, 1.107, 7.77], [4.439, 5.712, 3.112], [3.075, 0.346, 9.113], [9.002, 3.767, 8.395], [5.282, 3.36, 4.746], [1.404, 2.248, 0.941], [7.459, 8.5, 7.436], [9.236, 4.79, 1.395], [5.444, 0.265, 6.508], [6.916, 8.912, 1.593], [3.36, 8.509, 5.982], [5.235, 8.634, 3.778], [1.626, 9.758, 2.387], [5.677, 6.098, 6.497], [2.259, 3.005, 8.405], [1.526, 0.803, 5.738], [0.464, 5.855, 8.704], [4.436, 3.355, 9.896], [7.463, 7.335, 4.914], [2.63, 7.751, 8.77], [0.272, 3.214, 5.827], [1.825, 4.991, 0.906], [4.894, 0.874, 1.252], [4.307, 0.93, 4.067], [8.934, 0.827, 1.433], [3.715, 3.011, 2.561], [6.899, 6.075, 1.847], [2.756, 2.907, 4.975], [8.726, 5.686, 6.547], [8.853, 9.163, 3.462]], "Si": [[8.913, 7.823, 4.372], [1.275, 2.219, 5.018], [2.167, 8.298, 2.055], [3.641, 3.846, 8.551], [3.63, 8.814, 9.495], [4.033, 2.526, 4.061], [7.755, 4.676, 2.09], [8.955, 5.402, 8.159], [7.945, 9.907, 2.352]]}}, "run_times": ["a learned potential's quench at 7 K/ps in LAMMPS, 4 melts to a run, 4 runs (399 to 404 atoms): 3,877 to 3,946 s each on 4 vCPUs (AMD EPYC).", "a learned potential's quench of 6 small cells in LAMMPS (80 atoms): 199 s on 4 vCPUs (AMD EPYC).", "r²SCAN relaxation, 6 runs (80 to 82 atoms): 16 to 44 s each on 16 vCPUs (AMD EPYC, Intel Xeon).", "r²SCAN single point, 6 runs (80 to 82 atoms): 5 to 19 s each on 16 vCPUs (AMD EPYC, Intel Xeon).", "HSE06 single point, 6 runs (80 to 82 atoms): 14 to 23 s each on 16 vCPUs (AMD EPYC, Intel Xeon)."]}